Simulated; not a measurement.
{"series": "A film of polar (Pca2₁) HfO₂ (001), 8 cation planes thick, at the polar bulk's lattice, between Ti-ended TiN(111) electrodes, polarised upwards, with one O moved from the film's outermost layer into the electrode", "what_changes": "the defect's depth, from the bottom", "about": "These values are gathered from the members' own records, and the series may have further members that aren't given here. A pair of members is compared in the methods that have both. The methods disagree on it if two put it in opposite orders, each by more than any stated margin, and it's otherwise too close to tell if one is within that margin. Signs are counted likewise. A percentage is null where the mean size is within the margin. Agreement between methods doesn't show that they're right.", "quantities": [{"quantity": "the energy to make the defect, in eV", "methods_and_checks": ["Each is a shorted, periodic stack at 0 K, relaxed in r²SCAN+rVV10 in VASP from one domain, with interfaces that the learned potential PET-MAD proposed. The other methods are single points on that structure. The electrodes are strained onto the film, by amounts and in cells that can differ between members. An alloy is one ordered arrangement. A stack with an electrode of pure Fe, Co or Ni has collinear spin, and any other has no spin, even if it's magnetic. A defect can trade electrons with the electrodes, and a charged one is then a sheet of charge, which can cost more than a dilute one would. Against measurements of which electrode takes more oxygen from Hf₀.₅Zr₀.₅O₂, three of four pairs are in the right order, which just misses our mark. TiN rightly comes before RuO₂, Mo and Pt, but W wrongly comes after Pt, by 0.3 eV (9%). Faces of nearly the same energy can have very different barriers, and the search can miss a lower one. Between HfO₂, Hf₀.₅Zr₀.₅O₂ and ZrO₂ on one electrode, beyond the usual shift between those films, 30% of the barriers differed by over 0.25 eV (14% of their mean), and the worst by 2.5 eV, which can reverse the change on switching. So such a difference may come from the face that was found, and not from the film or electrode."], "members": [{"member": "at the bottom face", "note": "There is one in 79 Å², and the emptied site is -1.4 Å above the bottom cation plane, the atom is -3.9 Å above the bottom cation plane and it has taken the site of one of the electrode's N, so the energy is that of an exchange, and not of an interstitial. It has doubts on large moves of the atoms near its defect.", "r²SCAN+rVV10": 0.34, "PBEsol": 0.35, "LDA": 0.31, "RPBE": 0.4}, {"member": "at the top face", "note": "There is one in 79 Å², and the emptied site is 17.9 Å above the bottom cation plane, the atom is 21.2 Å above the bottom cation plane and it has taken the site of one of the electrode's N, so the energy is that of an exchange, and not of an interstitial. It has doubts on large moves of the atoms near its defect.", "r²SCAN+rVV10": 0.11, "PBEsol": -0.03, "LDA": -0.19, "RPBE": 0.22}], "agreement": {"margin": 0.05, "all methods": {"on_each_member's_sign": {"agree": 1, "disagree": 1}, "on_each_pair's_order": {"agree": 1, "disagree": 0}}, "PBEsol against r²SCAN+rVV10": {"on_each_member's_sign": {"agree": 1, "disagree": 0, "too_close_to_tell": 1}, "on_each_pair's_order": {"agree": 1, "disagree": 0}, "mean_difference": -0.065, "mean_absolute_difference_as_percent_of_the_mean_size": 33.3, "mean_absolute_difference_in_changes_between_members_as_percent_of_their_mean_size": 65.2}, "LDA against r²SCAN+rVV10": {"on_each_member's_sign": {"agree": 1, "disagree": 1}, "on_each_pair's_order": {"agree": 1, "disagree": 0}, "mean_difference": -0.165, "mean_absolute_difference_as_percent_of_the_mean_size": 73.3, "mean_absolute_difference_in_changes_between_members_as_percent_of_their_mean_size": 117.4}, "RPBE against r²SCAN+rVV10": {"on_each_member's_sign": {"agree": 2, "disagree": 0}, "on_each_pair's_order": {"agree": 1, "disagree": 0}, "mean_difference": 0.085, "mean_absolute_difference_as_percent_of_the_mean_size": 37.8, "mean_absolute_difference_in_changes_between_members_as_percent_of_their_mean_size": 21.7}}}]}